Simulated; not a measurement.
{"formula": "Pb2PtCl6", "space_group": "P2_1/c", "property": "Bader charges", "method": {"name": "r²SCAN+rVV10, with Bader's analysis of the density", "program": "our DFT code", "known_error": "In our tests on over 100 crystals, our DFT code's and VASP's mean charges of an element differed by 0.01 e in the median, and by about 0.3 e at most, in perchlorates, where our DFT code's match a calculation with all the electrons."}, "notes": ["Sites are numbered by element in the order of the structure's list, and are given only where an element's atoms differ by 0.05 e or more.", "A Bader charge is not an oxidation state: in a salt it's usually smaller, and in an alloy it also counts how the atoms share the space.", "Our own script averages the atoms' charges, and gives any maximum of the density on a bond between two like atoms of a non-metal or metalloid to those atoms.", "The values leave out spin–orbit coupling.", "The remaining notes are on the crystal's structure and ground state.", "In our tests on compounds of Rh, Ir, Pd, Pt or Au with oxygen or a halogen, the gap in r²SCAN+rVV10 was typically 30 to 50% narrower than HSE06's, which may itself be too wide.", "With spin–orbit coupling a gap in r²SCAN+rVV10 is usually too narrow, so it needn't be nearer the real one than the gap without."], "structure": {"cell": {"a": 8.785, "b": 6.109, "c": 8.472, "beta": 91.23}, "sites": [["Pb", "4e", 0.2765, 0.06, 0.6187], ["Pt", "2a", 0, 0, 0], ["Cl", "4e", 0.0436, 0.1918, 0.3515], ["Cl", "4e", 0.247, 0.6151, 0.462], ["Cl", "4e", 0.4348, 0.1272, 0.3302]], "relaxed_in": "r²SCAN+rVV10", "starting_structure": "a guess, made by putting other elements into another crystal's structure, and relaxing or resizing it with learned potentials"}, "values": {"mean_charges_e": {"Pb": 1.37, "Pt": 0.6, "Cl": -0.56}, "charges_of_unlike_sites_e": {"Cl1": -0.51, "Cl2": -0.5, "Cl3": -0.65}, "mean_basin_volumes_Å3": {"Pb": 22.9, "Pt": 19.5, "Cl": 27.0}}, "ground_state": {"method": "r²SCAN+rVV10", "program": "our DFT code", "energy_above_hull_meV_per_atom": 18, "magnetic_order": "none"}, "run_times": {"this_property": ["Our DFT code, r²SCAN+rVV10 single point with Bader charges (18 atoms, 90 k-points): 22 s on 16 vCPUs (Intel Xeon)."]}}